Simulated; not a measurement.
{"formula": "RuNb3(PO4)6", "space_group": "R3", "property": "effective masses", "method": {"name": "r²SCAN without spin–orbit coupling or phonons, as the bare bands' conductivity masses, averaged over each edge's carriers at 300 K", "program": "The DFT code and BoltzTraP2 26.3.1", "known_error": "We have no test on magnets or on bands as narrow as its electrons' and holes', whose masses depend strongly on the functional, and whose real carriers often hop as small polarons."}, "notes": ["A carrier's mass is the harmonic mean over directions.", "The distance to the next band is the least at one k-point, among the states within 0.1 eV of the edge.", "A density-of-states mass is that of one band with both spins which would hold as many carriers.", "The moments are held in their order, which a real crystal may have lost at 300 K. Another order, even of nearly the same energy, can halve or double a heavy mass.", "Values are capped at 50 mₑ. A heavier mass is only rough, and the interpolation's noise can make it far too light.", "Coordinates of k are in the reciprocal axes of the conventional cell.", "The remaining notes are on the crystal's structure and ground state.", "r²SCAN can choose the wrong magnetic order, or give one to a crystal that really has none."], "caution": "Some of these results are doubtful; see the notes after them.", "structure": {"cell": {"a": 8.594, "c": 22.335}, "sites": [["Ru", "3a", 0, 0, 0.0022], ["Nb", "3a", 0, 0, 0.2174], ["Nb", "3a", 0, 0, 0.4993], ["Nb", "3a", 0, 0, 0.714], ["P", "9b", 0.005, 0.2806, 0.1055], ["P", "9b", 0.0049, 0.7183, 0.6084], ["O", "9b", 0.0055, 0.8185, 0.5511], ["O", "9b", 0.0045, 0.8158, 0.2666], ["O", "9b", 0.0574, 0.2156, 0.7606], ["O", "9b", 0.0716, 0.2184, 0.0538], ["O", "9b", 0.1461, 0.4788, 0.1172], ["O", "9b", 0.1585, 0.4737, 0.8302], ["O", "9b", 0.1799, 0.7188, 0.3278], ["O", "9b", 0.1862, 0.7374, 0.6161]], "relaxed_in": "r²SCAN", "starting_structure": "a guess, made by putting other elements into another crystal's structure, and relaxing or resizing it with learned potentials"}, "values": {"electron_mass_mₑ": 30, "electron_masses_by_direction_mₑ": {"in the ab plane": 43, "along c": 19}, "electron_density_of_states_mass_mₑ": 7.5, "effective_density_of_conduction_states_at_300_K_per_cm3": 5.2e+20, "conduction_bottom_at": "near k = (0, 0, 1.2)", "distance_to_the_next_conduction_band_of_its_spin_eV": 0.15, "distance_to_the_conduction_bottom_of_the_other_spin_eV": 0.18, "hole_mass_mₑ": "over 50", "hole_masses_by_direction_mₑ": {"in the ab plane": "over 50", "along c": "over 50"}, "hole_density_of_states_mass_mₑ": 15, "effective_density_of_valence_states_at_300_K_per_cm3": 1.5e+21, "valence_top_at": "near k = (0, 0, 1.2)", "distance_to_the_next_valence_band_of_its_spin_eV": 0.0, "distance_to_the_valence_top_of_the_other_spin_eV": 0.4}, "ground_state": {"method": "r²SCAN", "program": "dft", "energy_above_hull_meV_per_atom": 0, "magnetic_order": "ferromagnetic", "kind_of_order_is_decided_in_this_method": false}, "notes_on_the_results": {"notes": ["Holes, whose edge lies at a point near k = (0, 0, 1.2): 140 mₑ in the ab plane and 63 along c, with a harmonic mean of 100. Their density-of-states mass, that of one band with both spins which would hold as many carriers as all their valleys do, is 15.1 mₑ. At the edge's own wavevector, the next band of its spin lies 0.02 eV lower. Among the states within 0.1 eV of the edge, that vertical distance falls to zero. The other spin's edge lies about 0.40 eV lower.", "The gap of these bands, 0.74 eV, is well under HSE06's, 2.15, so their edges may be other states than the real ones, or have other shapes.", "A check of the slopes at some points suggests that the interpolation makes the holes about 12% too heavy.", "The remaining notes are on the crystal's structure and ground state.", "The magnetic order is undecided, since the lowest states are too close to rank with confidence. The spins lie 8.6 Å or more apart and hardly couple, so they would be paramagnetic at all but the lowest temperatures.", "Without a U, the gap in r²SCAN of a compound with moments on an open d shell can be several times too narrow.", "The ground state leaves out spin–orbit coupling, which is strong on Ru, and can change or remove the moments, and with them the order and any gap."]}, "run_times": {"this_property": ["r²SCAN single point with band energies, 5 runs (34 atoms, 98 k-points, spin-polarised): from 30 s (bands at 2 k-points) to 4.2 min (bands at 320 k-points) on 16 vCPUs (AMD EPYC), summing to 11 min.", "BoltzTraP2, band interpolation and Boltzmann transport (34 atoms, 14 bands, 65 irreducible k-points): 5 s on 4 vCPUs (AMD EPYC).", "Together these used 2.8 vCPU-hours."]}}